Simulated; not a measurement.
{"material": "P6₃/mcm Sc₅Si₃(10-10) on Pbam PbZrO₃(100)", "family": "metals on semiconductors and insulators", "design": {"substrate": "PbZrO3", "film": "Sc5Si3", "fit": 1}, "method": "One abrupt interface between two stoichiometric slabs in vacuum, at 0 K, with the film strained to the substrate. Indices are on the axes of each space group's standard setting. Each crystal was relaxed beforehand in r²SCAN+rVV10 in VASP. The learned potential PET-MAD ranked its faces and endings, and with D3 chose the arrangement, and but for magnetic metals and some other magnets set the film's thinning and inner displacements and each slab's far face, which DFT holds as they are. r²SCAN+rVV10 in our DFT code (PAW, 480 eV, dipole correction) relaxed up to 6 Å on each side of the interface, and the same atoms of each slab alone, for up to three pairs of endings. The values are those of the pair with the highest work of separation less the cost of its two cuts, which is the potential's less what the bare slabs gain in DFT. Band edges are those of the unstrained bulk crystals in HSE06, plus any spin–orbit shift from r²SCAN in VASP, lined up by the atoms' potentials in each slab's middle, and followed to the interface along any field there.", "check_against_measurements": {"summary": "The barriers were compared with published measurements on 249 pairs, whatever face was measured and with a pair's two barriers related by its measured gap, and were 0.45 eV off for electrons and 0.53 for holes (root mean square), with the largest misses on wide gaps. Their differences between two substrates under one metal beat predicting none, though for electrons only narrowly without the gaps of over 5 eV, but those between two metals on one substrate didn't: they were 0.44 eV off against 0.38, though 70% of those measured at 0.2 eV or more had the right sign. The works were compared with those of 62 pairs, mostly from liquid drops on ceramics or glass and then raised by 28% (the median by which the solid metals' calculated surface energies exceed their liquids' measured surface tensions), and were 0.76 J/m² too high on average, most of all on nitrides, SiC and diamond, and their differences were worse than predicting none (1.04 against 0.54 J/m²). The dipole is unchecked. Where two metals' barriers were calculated to differ by 0.65 eV or more, the measured difference was typically a third of that, so a ranking of metals is the calculation's, and may not hold in real contacts. The 25 electron barriers that were calculated at 0.6 eV or less, with 1.5 eV or more for holes, were 0.5 eV too low on average. About a fifth of the library was added after this comparison: most of its magnets, ordered alloys and semimetals, every crystal of over 24 atoms, and those with Pr, Nd or a noble gas. Eleven electron barriers with those metals, seven of them Cr's, were then 0.77 eV off, or 0.43 without Cr on BN, which was 2.2 eV too low. Three more were stopped unfinished.", "properties": {"electron barrier": {"bar": "missed, with an error in a change of substrate of 0.63 eV, against a bar of 0.40 and 1.31 for predicting no change", "least_change_taken_as_resolved": "0.65 eV"}, "hole barrier": {"bar": "missed, with an error in a change of substrate of 0.80 eV, against a bar of 0.40 and 1.71 for predicting no change", "least_change_taken_as_resolved": "0.8 eV"}}, "failed": {"a barrier's change between two metals on one substrate": "an error of 0.44 eV, against a bar of 0.40 and 0.38 for predicting no change", "work of separation": "an error in a change of 1.04 J/m², against a bar of 0.45 and 0.54 for predicting no change"}}, "known_limit": "Against measurements of liquid metals on crystals with a gap, this method's works of separation did worse than predicting no change. They are those of ideal, clean faces, and can be many times the measured ones, above all on diamond, SiC and nitrides.", "warnings": ["Only those faces of PbZrO₃ that have small cells were tried, so it may have one of lower energy.", "Nothing tests how far the two crystals would react in time, or whether this interface could be grown. Other faces, endings or oxygen contents can give very different values."], "caution": "Some of these results are doubtful; see the notes after them.", "substrate": {"formula": "PbZrO3", "space_group": "Pbam", "lattice_lengths_A": [5.88, 11.804, 8.193], "face": "(100)", "cells_in_the_ending": 1, "outer_planes_before_relaxing": "O₂, Pb₂Zr₂ at 0.4 Å, O₆ at 1.7 Å, O₂ at 1.9 Å (the cut goes through a plane of Pb₃Zr₄O₃, and leaves it partly filled, with Pb₂Zr₂O)", "on_the_relaxed_bare_face": "each element's outermost atom lies at a depth of 0.0 Å for O, 0.6 Å for Zr and 0.7 Å for Pb", "hse06_gap_eV": 3.53, "r2scan_rvv10_gap_without_spin_orbit_coupling_eV": 3.12, "spin_orbit_coupling_included": true, "bare_ionisation_energy_eV": 5.54, "bare_electron_affinity_eV": 2.01}, "film": {"formula": "Sc5Si3", "space_group": "P6_3/mcm", "lattice_lengths_A": [7.882, 7.882, 5.826], "face": "(10-10)", "cells_in_the_ending": 1, "outer_planes_before_relaxing": "Sc₂, Sc₂ at 0.6 Å, Si₂ at 1.0 Å, Si₂ at 2.5 Å", "on_the_relaxed_bare_face": "each element's outermost atom lies at a depth of 0.0 Å for Sc and 0.6 Å for Si", "note": "The lattice lengths are the unstrained crystal's, and the bare levels the strained film's.", "bare_work_function_eV": 3.17}, "fit": "2 cells of Sc₅Si₃(10-10) on 1 of PbZrO₃(100), with [1-210] along [001], in 96.7 Å² and 204 atoms; the film is strained by +3.9% and +1.3% in the plane and −1.0% along its normal", "values": {"electron_barrier_eV": 1.17, "hole_barrier_eV": 2.36, "work_of_separation_J_per_m2": 1.67, "shortest_distance_across_A": 1.86, "interface_dipole_eV": -0.01}, "standard_errors": {}, "definitions": {"electron_barrier_eV": "The substrate's conduction edge less the Fermi level.", "hole_barrier_eV": "The Fermi level less the substrate's valence edge.", "work_of_separation_J_per_m2": "The energy to part the interface into two relaxed slabs, with the film still strained.", "shortest_distance_across_A": "The shortest distance between an atom of the substrate and one of the film.", "interface_dipole_eV": "How far joining raises the film's levels against the substrate's, from where a common vacuum level puts them."}, "search": ["the learned potential PET-MAD, with D3's dispersion, relaxed 48 placings of 6 pairs of endings, and has a work of separation of 1.77 J/m² for this one", "PbZrO₃ ends, before relaxing and in one cell of its face, in O₂, Pb₂Zr₂ at 0.4 Å, O₆ at 1.7 Å, O₂ at 1.9 Å (the cut goes through a plane of Pb₃Zr₄O₃, and leaves it partly filled, with Pb₂Zr₂O)", "Sc₅Si₃ ends, before relaxing and in one cell of its face, in Sc₂, Sc₂ at 0.6 Å, Si₂ at 1.0 Å, Si₂ at 2.5 Å"], "other_endings": ["in the same DFT with PbZrO₃ ending in PbO₂, PbZr₂ at 0.4 Å, O₆ at 1.7 Å, O₂ at 1.9 Å (the cut goes through a plane of Pb₂Zr₄O₂, and leaves it partly filled, with PbZr₂O₂), which ranks 0.47 J/m² behind: electron barrier 1.09 eV, hole barrier 2.44 eV, dipole +0.08 eV and work of separation 1.20 J/m², with a bare ionisation energy of 5.54 eV for PbZrO₃ and Sc–O nearest across (its joined cell's furthest atom, of Pb, moved 1.29 Å; less sure, for a rearranged joined cell)", "in the same DFT with Sc₅Si₃ ending in Sc₂Si₂, Sc₂ at 1.6 Å, Sc₂ at 2.3 Å, Si₂ at 2.7 Å, which ranks 0.65 J/m² behind: electron barrier 1.66 eV, hole barrier 1.87 eV, dipole −0.38 eV and work of separation 1.01 J/m², with a bare work function of 3.29 eV for Sc₅Si₃ and Sc–O nearest across (its joined cell's furthest atom, of Pb, moved 2.04 Å; less sure, for a rearranged joined cell and a rearranged bare slab)"], "bonding": "shortest distance across 1.86 Å (Sc–O, the film's atom first); contacts within 1.17 times their covalent radii and 0.7 Å of both atoms' shortest: Sc–O 7.2 per nm² at 1.86–2.33 Å, Si–Pb 1.0 per nm² at 2.71 Å, Sc–Pb 5.2 per nm² at 2.81–3.39 Å, Si–Zr 1.0 per nm² at 2.89 Å", "structure": {"cell_A": [[8.193, 0.0, 0.0], [0.0, 11.804, 0.0], [0.0, 0.0, 48.0]], "symbols": "O O Zr Zr Pb Pb O O O O O O O O O Pb Pb O Zr Zr Zr Zr O Pb Pb O O O O O O O O O O Pb Pb O Zr Zr Zr Zr O Pb Pb O O O O O O O O O O Pb Pb O Zr Zr Zr Zr O Pb Pb O O O O O O O O O O Pb Pb O Zr Zr Zr Zr O Pb Pb O O O O O O O O O O Pb Pb O Zr Zr Zr Zr O Pb Pb O O O O O O O O O O Pb Pb O Zr Zr Zr Zr O Pb Pb O O O O O O O O O Pb Pb Zr Zr O O Sc Sc Si Si Sc Sc Sc Sc Si Si Si Si Sc Sc Sc Sc Sc Sc Si Si Sc Sc Sc Sc Si Si Si Si Sc Sc Sc Sc Sc Sc Si Si Sc Sc Sc Sc Si Si Si Si Sc Sc Sc Sc Sc Sc Si Si Sc Sc Sc Sc Si Si Si Si Sc Sc Sc Sc", "substrate_atoms": 140, "positions_from_the_learned_potential_A": [[0.01, 1.43, 6.7], [4.1, 1.38, 6.76], [2.07, 1.3, 7.31], [6.13, 1.26, 7.3], [8.16, 4.05, 7.46], [4.18, 4.57, 7.52], [1.9, 2.95, 8.33], [6.3, 2.93, 8.28], [5.84, 5.67, 8.48], [2.52, 5.72, 8.5], [6.1, 11.78, 8.68], [2.06, 11.71, 8.59], [6.6, 8.8, 8.78], [1.73, 8.58, 9.01], [0.02, 4.57, 9.68], [3.66, 7.38, 9.65], [8.13, 7.49, 8.16], [4.12, 3.99, 9.9], [6.16, 10.19, 10.06], [1.99, 10.26, 10.08], [6.13, 4.52, 10.15], [2.07, 4.44, 10.12], [4.07, 9.98, 10.24], [8.17, 1.46, 10.4], [4.15, 1.39, 10.44], [8.19, 10.74, 10.51], [6.38, 2.8, 11.34], [1.81, 2.85, 11.4], [2.43, 0.03, 11.55], [5.75, 0.02, 11.57], [2.3, 5.98, 11.44], [5.98, 5.85, 11.61], [1.86, 9.05, 11.85], [6.35, 9.03, 11.81], [0.0, 1.11, 12.74], [4.1, 10.35, 12.75], [0.0, 10.28, 12.79], [4.1, 1.86, 12.88], [2.05, 7.37, 12.98], [6.14, 7.37, 12.98], [2.05, 1.47, 13.08], [6.14, 1.47, 13.08], [4.1, 7.76, 13.18], [0.0, 4.38, 13.27], [4.1, 4.45, 13.31], [0.0, 7.01, 13.32], [1.79, 3.09, 14.32], [6.41, 3.09, 14.32], [5.75, 5.9, 14.5], [2.44, 5.9, 14.5], [5.96, 0.0, 14.5], [2.23, 0.0, 14.5], [6.41, 8.72, 14.68], [1.79, 8.72, 14.68], [0.0, 4.79, 15.68], [4.1, 7.35, 15.69], [0.0, 7.42, 15.73], [4.1, 4.04, 15.82], [6.14, 10.34, 15.92], [2.05, 10.34, 15.92], [6.14, 4.43, 16.02], [2.05, 4.43, 16.02], [4.1, 9.95, 16.12], [0.0, 1.52, 16.21], [4.1, 1.45, 16.25], [0.0, 10.69, 16.27], [6.41, 2.82, 17.26], [1.79, 2.82, 17.26], [2.44, 0.0, 17.44], [5.75, 0.0, 17.44], [2.23, 5.9, 17.44], [5.96, 5.9, 17.44], [1.79, 8.99, 17.62], [6.41, 8.99, 17.62], [0.0, 1.11, 18.62], [4.1, 10.35, 18.63], [0.0, 10.28, 18.67], [4.1, 1.86, 18.76], [2.05, 7.37, 18.86], [6.14, 7.37, 18.86], [2.05, 1.47, 18.96], [6.14, 1.47, 18.96], [4.1, 7.76, 19.06], [0.0, 4.38, 19.15], [4.1, 4.45, 19.19], [0.0, 7.01, 19.21], [1.79, 3.09, 20.2], [6.41, 3.09, 20.2], [5.75, 5.9, 20.38], [2.44, 5.9, 20.38], [5.96, 0.0, 20.38], [2.23, 0.0, 20.38], [6.41, 8.72, 20.56], [1.79, 8.72, 20.56], [0.0, 4.79, 21.56], [4.1, 7.35, 21.57], [0.0, 7.42, 21.61], [4.1, 4.04, 21.7], [6.14, 10.34, 21.8], [2.05, 10.34, 21.8], [6.14, 4.43, 21.9], [2.05, 4.43, 21.9], [4.1, 9.95, 22.0], [8.16, 1.51, 22.09], [4.24, 1.54, 22.15], [0.01, 10.74, 22.1], [6.29, 2.71, 23.04], [1.85, 2.85, 23.25], [2.32, 11.69, 23.49], [5.85, 11.72, 23.38], [2.2, 5.91, 23.31], [5.91, 5.75, 23.41], [1.75, 9.0, 23.54], [6.49, 8.95, 23.37], [0.01, 1.23, 24.5], [4.12, 10.29, 24.4], [8.12, 10.29, 24.44], [4.1, 1.68, 24.55], [2.11, 7.37, 24.71], [6.16, 7.35, 24.73], [2.06, 1.53, 24.77], [6.16, 1.52, 24.88], [4.08, 7.79, 24.62], [0.25, 4.75, 25.15], [4.41, 4.51, 25.22], [0.02, 7.02, 24.81], [2.21, 2.74, 26.42], [6.11, 3.17, 26.02], [5.77, 6.02, 26.21], [2.16, 5.79, 26.21], [6.1, 0.13, 26.34], [1.69, 0.15, 26.97], [6.33, 8.94, 26.09], [1.81, 8.36, 26.85], [5.09, 7.08, 28.2], [7.42, 3.69, 27.86], [5.96, 10.3, 27.34], [1.76, 10.12, 27.79], [3.87, 10.3, 27.83], [7.8, 10.15, 28.39], [5.92, 6.94, 41.3], [0.95, 4.01, 41.3], [0.39, 6.94, 41.17], [6.48, 3.99, 41.17], [2.43, 6.94, 39.58], [4.45, 3.99, 39.58], [7.53, 2.52, 39.0], [7.53, 5.47, 38.99], [1.86, 3.99, 38.71], [5.02, 6.94, 38.71], [0.96, 6.95, 37.17], [5.92, 3.99, 37.17], [3.44, 2.52, 36.78], [3.44, 5.47, 36.79], [0.33, 3.99, 36.18], [6.55, 6.95, 36.18], [1.35, 6.94, 34.54], [5.52, 4.0, 34.54], [4.33, 6.94, 34.54], [2.55, 4.01, 34.54], [6.65, 7.02, 33.01], [0.32, 3.97, 32.93], [3.5, 2.51, 32.13], [3.19, 5.48, 32.24], [5.86, 4.34, 31.9], [0.97, 7.24, 31.83], [5.23, 6.54, 30.86], [1.84, 3.97, 30.25], [7.38, 2.54, 30.44], [7.7, 5.55, 30.17], [4.55, 4.1, 29.51], [1.98, 6.6, 27.89], [5.92, 1.04, 41.3], [0.95, 9.91, 41.3], [0.39, 1.04, 41.17], [6.48, 9.89, 41.17], [2.43, 1.04, 39.58], [4.45, 9.89, 39.58], [7.53, 8.42, 39.0], [7.53, 11.37, 38.99], [1.86, 9.89, 38.71], [5.02, 1.04, 38.71], [0.96, 1.04, 37.17], [5.92, 9.9, 37.17], [3.44, 8.42, 36.78], [3.44, 11.37, 36.79], [0.33, 9.89, 36.18], [6.55, 1.04, 36.18], [1.35, 1.03, 34.54], [5.52, 9.9, 34.54], [4.33, 1.04, 34.54], [2.55, 9.91, 34.54], [6.55, 0.92, 32.94], [0.32, 9.9, 32.92], [3.56, 8.39, 32.32], [3.38, 11.39, 32.36], [5.98, 9.9, 31.94], [0.94, 1.01, 31.9], [5.12, 1.0, 30.38], [1.79, 9.74, 30.55], [7.34, 8.51, 29.91], [7.57, 11.35, 30.09], [4.29, 10.15, 29.76], [1.81, 1.86, 28.03]], "relaxed_positions_A": [[0.01, 1.43, 6.7], [4.1, 1.38, 6.76], [2.07, 1.3, 7.31], [6.13, 1.26, 7.3], [8.16, 4.05, 7.46], [4.18, 4.57, 7.52], [1.9, 2.95, 8.33], [6.3, 2.93, 8.28], [5.84, 5.67, 8.48], [2.52, 5.72, 8.5], [6.1, 11.78, 8.68], [2.06, 11.71, 8.59], [6.6, 8.8, 8.78], [1.73, 8.58, 9.01], [0.02, 4.57, 9.68], [3.66, 7.38, 9.65], [8.13, 7.49, 8.16], [4.12, 3.99, 9.9], [6.16, 10.19, 10.06], [1.99, 10.26, 10.08], [6.13, 4.52, 10.15], [2.07, 4.44, 10.12], [4.07, 9.98, 10.24], [8.17, 1.46, 10.4], [4.15, 1.39, 10.44], [8.19, 10.74, 10.51], [6.38, 2.8, 11.34], [1.81, 2.85, 11.4], [2.43, 0.03, 11.55], [5.75, 0.02, 11.57], [2.3, 5.98, 11.44], [5.98, 5.85, 11.61], [1.86, 9.05, 11.85], [6.35, 9.03, 11.81], [0.0, 1.11, 12.74], [4.1, 10.35, 12.75], [0.0, 10.28, 12.79], [4.1, 1.86, 12.88], [2.05, 7.37, 12.98], [6.14, 7.37, 12.98], [2.05, 1.47, 13.08], [6.14, 1.47, 13.08], [4.1, 7.76, 13.18], [0.0, 4.38, 13.27], [4.1, 4.45, 13.31], [0.0, 7.01, 13.32], [1.79, 3.09, 14.32], [6.41, 3.09, 14.32], [5.75, 5.9, 14.5], [2.44, 5.9, 14.5], [5.96, 0.0, 14.5], [2.23, 0.0, 14.5], [6.41, 8.72, 14.68], [1.79, 8.72, 14.68], [0.0, 4.79, 15.68], [4.1, 7.35, 15.69], [0.0, 7.42, 15.73], [4.1, 4.04, 15.82], [6.14, 10.34, 15.92], [2.05, 10.34, 15.92], [6.14, 4.43, 16.02], [2.05, 4.43, 16.02], [4.1, 9.95, 16.12], [0.0, 1.52, 16.21], [4.1, 1.45, 16.25], [0.0, 10.69, 16.27], [6.41, 2.82, 17.26], [1.79, 2.82, 17.26], [2.44, 0.0, 17.44], [5.75, 0.0, 17.44], [2.23, 5.9, 17.44], [5.96, 5.9, 17.44], [1.79, 8.99, 17.62], [6.41, 8.99, 17.62], [0.0, 1.11, 18.62], [4.1, 10.35, 18.63], [0.0, 10.28, 18.67], [4.1, 1.86, 18.76], [2.05, 7.37, 18.86], [6.14, 7.37, 18.86], [2.05, 1.47, 18.96], [6.14, 1.47, 18.96], [4.1, 7.76, 19.06], [0.0, 4.38, 19.15], [4.1, 4.45, 19.19], [0.0, 7.01, 19.21], [1.79, 3.09, 20.2], [6.41, 3.09, 20.2], [5.75, 5.9, 20.38], [2.44, 5.9, 20.38], [5.96, 0.0, 20.38], [2.23, 0.0, 20.38], [6.41, 8.72, 20.56], [1.79, 8.72, 20.56], [0.0, 4.79, 21.56], [4.1, 7.35, 21.57], [0.0, 7.42, 21.61], [4.1, 4.04, 21.7], [6.14, 10.34, 21.8], [2.05, 10.34, 21.8], [6.14, 4.43, 21.9], [2.05, 4.43, 21.9], [4.1, 9.95, 22.0], [8.18, 1.53, 22.12], [4.2, 1.54, 22.16], [0.02, 10.75, 22.13], [6.31, 2.75, 23.09], [1.84, 2.83, 23.22], [2.34, 11.73, 23.49], [5.82, 11.73, 23.39], [2.24, 5.92, 23.28], [5.91, 5.91, 23.23], [1.8, 9.02, 23.56], [6.54, 8.98, 23.37], [0.0, 1.25, 24.54], [4.08, 10.28, 24.41], [8.16, 10.26, 24.45], [4.1, 1.76, 24.51], [2.09, 7.32, 24.71], [6.11, 7.39, 24.67], [2.05, 1.54, 24.8], [6.15, 1.5, 24.87], [4.09, 7.77, 24.66], [-0.11, 4.83, 25.33], [4.3, 4.43, 25.28], [0.03, 7.11, 24.8], [2.35, 2.76, 26.46], [5.99, 3.06, 26.15], [6.04, 5.84, 26.0], [2.25, 5.83, 26.28], [6.06, 0.1, 26.34], [1.76, 0.17, 26.91], [6.27, 8.95, 26.1], [1.85, 8.4, 26.85], [5.41, 6.87, 28.17], [7.38, 3.42, 27.92], [5.98, 10.31, 27.37], [1.79, 10.16, 27.76], [3.89, 10.2, 27.89], [7.85, 10.15, 28.42], [5.9, 6.87, 41.34], [0.94, 3.94, 41.33], [0.38, 6.87, 41.21], [6.46, 3.92, 41.21], [2.41, 6.87, 39.62], [4.43, 3.92, 39.62], [7.51, 2.45, 39.04], [7.51, 5.4, 39.03], [1.84, 3.92, 38.75], [5.0, 6.87, 38.75], [0.94, 6.88, 37.21], [5.9, 3.92, 37.21], [3.42, 2.45, 36.82], [3.42, 5.4, 36.83], [0.31, 3.92, 36.22], [6.53, 6.88, 36.22], [1.34, 6.87, 34.58], [5.5, 3.93, 34.58], [4.31, 6.87, 34.58], [2.53, 3.94, 34.58], [6.62, 6.97, 33.03], [0.29, 3.88, 32.96], [3.63, 2.45, 32.15], [3.12, 5.41, 32.26], [5.78, 4.36, 31.91], [0.93, 7.18, 31.83], [5.13, 6.58, 30.86], [1.79, 3.81, 30.35], [7.14, 2.45, 30.54], [7.71, 5.43, 30.18], [4.48, 4.1, 29.53], [2.2, 6.72, 27.92], [5.9, 0.97, 41.34], [0.94, 9.84, 41.33], [0.38, 0.97, 41.21], [6.46, 9.82, 41.21], [2.41, 0.97, 39.62], [4.43, 9.82, 39.62], [7.51, 8.35, 39.04], [7.51, 11.3, 39.03], [1.84, 9.82, 38.75], [5.0, 0.97, 38.75], [0.94, 0.97, 37.21], [5.9, 9.83, 37.21], [3.42, 8.35, 36.82], [3.42, 11.3, 36.83], [0.31, 9.82, 36.22], [6.53, 0.97, 36.22], [1.34, 0.96, 34.58], [5.5, 9.83, 34.58], [4.31, 0.97, 34.58], [2.53, 9.84, 34.58], [6.57, 0.81, 33.01], [0.29, 9.79, 32.95], [3.53, 8.32, 32.42], [3.27, 11.32, 32.32], [5.95, 9.91, 31.94], [0.95, 1.13, 31.89], [5.09, 0.68, 30.47], [1.75, 9.54, 30.58], [7.36, 8.45, 29.94], [7.7, 11.32, 30.15], [4.25, 9.79, 29.78], [1.86, 1.86, 28.02]], "largest_force_eV_per_A": 0.078}, "notes_on_the_results": {"warnings": ["PbZrO₃'s bare levels, and so the dipole, are those of its partly filled plane, and may be far from a real surface's. So may the line-up, where the crystals hardly bond.", "The joined cell has rearranged, moving an atom of Pb in PbZrO₃ by 4.1 Å and an atom of Sc in Sc₅Si₃ by 1.8 Å, and another search could end elsewhere.", "The crystals have begun to react or mix, and the values include that. These atoms have lost at least half of their shortest bonds to their own crystal, and are bonded to the other: 1 Pb of PbZrO₃ (from O to Si), 1 Pb of PbZrO₃ (from O to Sc) and 2 Sc of Sc₅Si₃ (from Si to O).", "Alone, the slab of PbZrO₃ has rearranged, moving an atom of Pb by 4.0 Å. Its bare levels are that slab's, and the work is measured against it."]}, "run_times": ["structure search with the learned potential PET-MAD and D3 (204 atoms): 1,165 s on 16 vCPUs (AMD EPYC).", "r²SCAN+rVV10 potentials and edges of a bulk crystal in our DFT code (40 atoms): 16 s on 16 vCPUs (Intel Xeon).", "HSE06 band edges of a bulk crystal in our DFT code (40 atoms): 50 s on 60 vCPUs (AMD EPYC).", "r²SCAN+rVV10 relaxation of a slab in our DFT code, 7 runs (64 to 204 atoms): 74 to 1,304 s each on 16 vCPUs (Intel Xeon).", "r²SCAN+rVV10 single point of a slab in our DFT code, 3 runs (204 atoms): 305 to 629 s each on 60 vCPUs (Intel Xeon).", "r²SCAN+rVV10 single point of a slab in our DFT code, 4 runs (64 to 140 atoms): 70 to 202 s each on 16 vCPUs (AMD EPYC)."]}